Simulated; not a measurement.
{"material": "Im-3m Ta(100) on Fm-3m NaI(100)", "family": "metals on semiconductors and insulators", "design": {"substrate": "NaI", "film": "Ta", "fit": 1}, "method": "One abrupt interface between two stoichiometric slabs in vacuum, at 0 K, with the film strained to the substrate. Indices are on the axes of each space group's standard setting. Each crystal was relaxed beforehand in r²SCAN+rVV10 in VASP. The learned potential PET-MAD ranked its faces and endings, and with D3 chose the arrangement, and but for magnetic metals and some other magnets set the film's thinning and inner displacements and each slab's far face, which DFT holds as they are. r²SCAN+rVV10 in our DFT code (PAW, 480 eV, dipole correction) relaxed up to 6 Å on each side of the interface, and the same atoms of each slab alone, for up to three pairs of endings. The values are those of the pair with the highest work of separation less the cost of its two cuts, which is the potential's less what the bare slabs gain in DFT. Band edges are those of the unstrained bulk crystals in HSE06, plus any spin–orbit shift from r²SCAN in VASP, lined up by the atoms' potentials in each slab's middle, and followed to the interface along any field there.", "check_against_measurements": {"summary": "The barriers were compared with published measurements on 249 pairs, whatever face was measured and with a pair's two barriers related by its measured gap, and were 0.45 eV off for electrons and 0.53 for holes (root mean square), with the largest misses on wide gaps. Their differences between two substrates under one metal beat predicting none, though for electrons only narrowly without the gaps of over 5 eV, but those between two metals on one substrate didn't: they were 0.44 eV off against 0.38, though 70% of those measured at 0.2 eV or more had the right sign. The works were compared with those of 62 pairs, mostly from liquid drops on ceramics or glass and then raised by 28% (the median by which the solid metals' calculated surface energies exceed their liquids' measured surface tensions), and were 0.76 J/m² too high on average, most of all on nitrides, SiC and diamond, and their differences were worse than predicting none (1.04 against 0.54 J/m²). The dipole is unchecked. Where two metals' barriers were calculated to differ by 0.65 eV or more, the measured difference was typically a third of that, so a ranking of metals is the calculation's, and may not hold in real contacts. The 25 electron barriers that were calculated at 0.6 eV or less, with 1.5 eV or more for holes, were 0.5 eV too low on average. About a fifth of the library was added after this comparison: most of its magnets, ordered alloys and semimetals, every crystal of over 24 atoms, and those with Pr, Nd or a noble gas. Eleven electron barriers with those metals, seven of them Cr's, were then 0.77 eV off, or 0.43 without Cr on BN, which was 2.2 eV too low. Three more were stopped unfinished.", "properties": {"electron barrier": {"bar": "missed, with an error in a change of substrate of 0.63 eV, against a bar of 0.40 and 1.31 for predicting no change", "least_change_taken_as_resolved": "0.65 eV"}, "hole barrier": {"bar": "missed, with an error in a change of substrate of 0.80 eV, against a bar of 0.40 and 1.71 for predicting no change", "least_change_taken_as_resolved": "0.8 eV"}}, "failed": {"a barrier's change between two metals on one substrate": "an error of 0.44 eV, against a bar of 0.40 and 0.38 for predicting no change", "work of separation": "an error in a change of 1.04 J/m², against a bar of 0.45 and 0.54 for predicting no change"}}, "known_limit": "Against measurements of liquid metals on crystals with a gap, this method's works of separation did worse than predicting no change. They are those of ideal, clean faces, and can be many times the measured ones, above all on diamond, SiC and nitrides. Our DFT code often warns that a k-mesh, which is shifted off Γ, lacks the crystal's symmetry. For 107 bulk crystals with that warning, the HSE06 gaps were within 0.1 eV of VASP's. Its effect on the slabs is untested.", "warnings": ["Nothing tests how far the two crystals would react in time, or whether this interface could be grown. Other faces, endings or oxygen contents can give very different values."], "substrate": {"formula": "NaI", "space_group": "Fm-3m", "lattice_lengths_A": [6.381, 6.381, 6.381], "face": "(100)", "cells_in_the_ending": 1, "outer_planes_before_relaxing": "NaI, NaI at 3.2 Å", "on_the_relaxed_bare_face": "each element's outermost atom lies at a depth of 0.0 Å for I and 0.2 Å for Na", "hse06_gap_eV": 4.47, "r2scan_rvv10_gap_without_spin_orbit_coupling_eV": 4.49, "spin_orbit_coupling_included": true, "bare_ionisation_energy_eV": 6.12, "bare_electron_affinity_eV": 1.65}, "film": {"formula": "Ta", "space_group": "Im-3m", "lattice_lengths_A": [3.294, 3.294, 3.294], "face": "(100)", "cells_in_the_ending": 1, "outer_planes_before_relaxing": "Ta, Ta at 1.6 Å", "note": "The lattice lengths are the unstrained crystal's, and the bare levels the strained film's.", "bare_work_function_eV": 4.31}, "fit": "2 cells of Ta(100) on 1 of NaI(100), with [011] along [011], in 20.4 Å² and 26 atoms; the film is strained by −3.1% and −3.1% in the plane and +4.4% along its normal", "values": {"electron_barrier_eV": 0.78, "hole_barrier_eV": 3.69, "work_of_separation_J_per_m2": 0.47, "shortest_distance_across_A": 3.34, "interface_dipole_eV": 1.88}, "standard_errors": {}, "definitions": {"electron_barrier_eV": "The substrate's conduction edge less the Fermi level.", "hole_barrier_eV": "The Fermi level less the substrate's valence edge.", "work_of_separation_J_per_m2": "The energy to part the interface into two relaxed slabs, with the film still strained.", "shortest_distance_across_A": "The shortest distance between an atom of the substrate and one of the film.", "interface_dipole_eV": "How far joining raises the film's levels against the substrate's, from where a common vacuum level puts them."}, "search": ["the learned potential PET-MAD, with D3's dispersion, relaxed 32 placings, and has a work of separation of 0.65 J/m² for this one", "NaI ends, before relaxing and in one cell of its face, in NaI, NaI at 3.2 Å"], "other_endings": [], "bonding": "shortest distance across 3.34 Å (Ta–I, the film's atom first); contacts within 1.17 times their covalent radii and 0.7 Å of both atoms' shortest: Ta–I 9.8 per nm² at 3.34 Å, Ta–Na 9.8 per nm² at 3.43–3.44 Å", "structure": {"cell_A": [[4.512, 0.0, 0.0], [0.0, 4.512, 0.0], [0.0, 0.0, 43.2]], "symbols": "Na I Na I Na I Na I Na I Na I Ta Ta Ta Ta Ta Ta Ta Ta Ta Ta Ta Ta Ta Ta", "substrate_atoms": 12, "positions_from_the_learned_potential_A": [[2.26, 2.26, 7.3], [0.01, 4.51, 7.13], [0.01, 0.0, 10.34], [2.26, 2.26, 10.4], [2.26, 2.26, 13.56], [0.0, 0.0, 13.56], [0.0, 0.0, 16.75], [2.26, 2.26, 16.75], [2.25, 2.25, 19.8], [4.51, 4.51, 20.02], [4.51, 4.51, 23.02], [2.26, 2.26, 23.33], [1.13, 3.38, 36.07], [1.14, 1.12, 34.53], [1.14, 3.38, 32.81], [1.14, 1.13, 31.07], [1.13, 3.38, 29.35], [1.16, 1.13, 27.62], [1.09, 3.39, 26.05], [3.39, 1.13, 36.07], [3.39, 3.38, 34.53], [3.39, 1.13, 32.81], [3.4, 3.38, 31.07], [3.4, 1.12, 29.35], [3.38, 3.37, 27.62], [3.45, 1.1, 26.06]], "relaxed_positions_A": [[2.26, 2.26, 7.3], [0.01, 4.51, 7.13], [0.01, 0.0, 10.34], [2.26, 2.26, 10.4], [2.26, 2.26, 13.56], [0.0, 0.0, 13.56], [0.0, 0.0, 16.75], [2.26, 2.26, 16.75], [2.26, 2.25, 19.96], [4.51, 4.51, 19.92], [4.52, 4.5, 23.04], [2.26, 2.25, 23.2], [1.13, 3.37, 36.16], [1.13, 1.12, 34.62], [1.14, 3.37, 32.9], [1.14, 1.12, 31.16], [1.14, 3.38, 29.41], [1.14, 1.12, 27.73], [1.1, 3.41, 26.11], [3.39, 1.12, 36.16], [3.39, 3.37, 34.62], [3.39, 1.12, 32.9], [3.39, 3.37, 31.16], [3.4, 1.11, 29.41], [3.39, 3.37, 27.73], [3.43, 1.08, 26.11]], "largest_force_eV_per_A": 0.068}, "run_times": ["structure search with the learned potential PET-MAD and D3 (26 atoms): 62 s on 16 vCPUs (AMD EPYC).", "r²SCAN+rVV10 potentials and edges of a bulk crystal in our DFT code (2 atoms): 7 s on 16 vCPUs (Intel Xeon).", "HSE06 band edges of a bulk crystal in our DFT code (2 atoms): 5 s on 16 vCPUs (AMD EPYC).", "r²SCAN+rVV10 relaxation of a slab in our DFT code, 2 runs (12 to 26 atoms): 17 to 185 s each on 16 vCPUs (Intel Xeon).", "r²SCAN+rVV10 single point of a slab in our DFT code, 2 runs (12 to 26 atoms): 14 to 124 s each on 16 vCPUs (Intel Xeon).", "r²SCAN+rVV10 relaxation of a slab in our DFT code (14 atoms): 98 s on 16 vCPUs (Intel Xeon).", "r²SCAN+rVV10 single point of a slab in our DFT code (14 atoms): 132 s on 16 vCPUs (Intel Xeon)."]}